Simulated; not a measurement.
{"material": "P6₃/mmc Ta₄AlC₃(0001) on Pnma SrSnO₃(001)", "family": "metals on semiconductors and insulators", "design": {"substrate": "SrSnO3", "film": "Ta4AlC3", "fit": 1}, "method": "One abrupt interface between two stoichiometric slabs in vacuum, at 0 K, with the film strained to the substrate. Indices are on the axes of each space group's standard setting. Each crystal was relaxed beforehand in r²SCAN+rVV10 in VASP. The learned potential PET-MAD ranked its faces and endings, and with D3 chose the arrangement, and but for magnetic metals and some other magnets set the film's thinning and inner displacements and each slab's far face, which DFT holds as they are. r²SCAN+rVV10 in our DFT code (PAW, 480 eV, dipole correction) relaxed up to 6 Å on each side of the interface, and the same atoms of each slab alone, for up to three pairs of endings. The values are those of the pair with the highest work of separation less the cost of its two cuts, which is the potential's less what the bare slabs gain in DFT. Band edges are those of the unstrained bulk crystals in HSE06, plus any spin–orbit shift from r²SCAN in VASP, lined up by the atoms' potentials in each slab's middle, and followed to the interface along any field there.", "check_against_measurements": {"summary": "The barriers were compared with published measurements on 249 pairs, whatever face was measured and with a pair's two barriers related by its measured gap, and were 0.45 eV off for electrons and 0.53 for holes (root mean square), with the largest misses on wide gaps. Their differences between two substrates under one metal beat predicting none, though for electrons only narrowly without the gaps of over 5 eV, but those between two metals on one substrate didn't: they were 0.44 eV off against 0.38, though 70% of those measured at 0.2 eV or more had the right sign. The works were compared with those of 62 pairs, mostly from liquid drops on ceramics or glass and then raised by 28% (the median by which the solid metals' calculated surface energies exceed their liquids' measured surface tensions), and were 0.76 J/m² too high on average, most of all on nitrides, SiC and diamond, and their differences were worse than predicting none (1.04 against 0.54 J/m²). The dipole is unchecked. Where two metals' barriers were calculated to differ by 0.65 eV or more, the measured difference was typically a third of that, so a ranking of metals is the calculation's, and may not hold in real contacts. The 25 electron barriers that were calculated at 0.6 eV or less, with 1.5 eV or more for holes, were 0.5 eV too low on average. About a fifth of the library was added after this comparison: most of its magnets, ordered alloys and semimetals, every crystal of over 24 atoms, and those with Pr, Nd or a noble gas. Eleven electron barriers with those metals, seven of them Cr's, were then 0.77 eV off, or 0.43 without Cr on BN, which was 2.2 eV too low. Three more were stopped unfinished.", "properties": {"electron barrier": {"bar": "missed, with an error in a change of substrate of 0.63 eV, against a bar of 0.40 and 1.31 for predicting no change", "least_change_taken_as_resolved": "0.65 eV"}, "hole barrier": {"bar": "missed, with an error in a change of substrate of 0.80 eV, against a bar of 0.40 and 1.71 for predicting no change", "least_change_taken_as_resolved": "0.8 eV"}}, "failed": {"a barrier's change between two metals on one substrate": "an error of 0.44 eV, against a bar of 0.40 and 0.38 for predicting no change", "work of separation": "an error in a change of 1.04 J/m², against a bar of 0.45 and 0.54 for predicting no change"}}, "known_limit": "Against measurements of liquid metals on crystals with a gap, this method's works of separation did worse than predicting no change. They are those of ideal, clean faces, and can be many times the measured ones, above all on diamond, SiC and nitrides.", "warnings": ["Nothing tests how far the two crystals would react in time, or whether this interface could be grown. Other faces, endings or oxygen contents can give very different values."], "caution": "Some of these results are doubtful; see the notes after them.", "substrate": {"formula": "SrSnO3", "space_group": "Pnma", "lattice_lengths_A": [5.719, 8.081, 5.718], "face": "(001)", "cells_in_the_ending": 1, "outer_planes_before_relaxing": "O₂, O at 0.9 Å, Sr₂Sn₂ at 1.2 Å, O at 1.6 Å", "on_the_relaxed_bare_face": "each element's outermost atom lies at a depth of 0.0 Å for O, 0.7 Å for Sr and 1.1 Å for Sn", "hse06_gap_eV": 3.57, "r2scan_rvv10_gap_without_spin_orbit_coupling_eV": 2.65, "spin_orbit_coupling_included": true, "bare_ionisation_energy_eV": 7.52, "bare_electron_affinity_eV": 3.95}, "film": {"formula": "Ta4AlC3", "space_group": "P6_3/mmc", "lattice_lengths_A": [3.118, 3.118, 24.13], "face": "(0001)", "cells_in_the_ending": 1, "outer_planes_before_relaxing": "Ta, C at 1.2 Å, Ta at 2.5 Å", "on_the_relaxed_bare_face": "each element's outermost atom lies at a depth of 0.0 Å for Ta, 1.1 Å for C and 9.8 Å for Al", "note": "The lattice lengths are the unstrained crystal's, and the bare levels the strained film's.", "bare_work_function_eV": 4.9}, "fit": "11 cells of Ta₄AlC₃(0001) on 2 of SrSnO₃(001), with [5-4-10] along [010], in 92.4 Å² and 228 atoms; the film is strained by +3.2% and −3.3% in the plane and +0.3% along its normal", "values": {"electron_barrier_eV": 0.03, "hole_barrier_eV": 3.55, "work_of_separation_J_per_m2": 3.64, "shortest_distance_across_A": 2.05, "interface_dipole_eV": 0.93}, "standard_errors": {"electron_barrier_eV": 0.2, "hole_barrier_eV": 0.2, "interface_dipole_eV": 0.2}, "definitions": {"electron_barrier_eV": "The substrate's conduction edge less the Fermi level.", "hole_barrier_eV": "The Fermi level less the substrate's valence edge.", "work_of_separation_J_per_m2": "The energy to part the interface into two relaxed slabs, with the film still strained.", "shortest_distance_across_A": "The shortest distance between an atom of the substrate and one of the film.", "interface_dipole_eV": "How far joining raises the film's levels against the substrate's, from where a common vacuum level puts them.", "standard_errors": "Rough allowances for tied endings, a field in a slab, charge in r²SCAN's bands or a semimetal's gap on the k-mesh. They aren't statistical, and leave out the method's own error."}, "search": ["the learned potential PET-MAD, with D3's dispersion, relaxed 96 placings of 4 pairs of endings, and has a work of separation of 4.11 J/m² for this one", "SrSnO₃ ends, before relaxing and in one cell of its face, in O₂, O at 0.9 Å, Sr₂Sn₂ at 1.2 Å, O at 1.6 Å", "Ta₄AlC₃ ends, before relaxing and in one cell of its face, in Ta, C at 1.2 Å, Ta at 2.5 Å"], "other_endings": ["in the same DFT with SrSnO₃ ending in O, O at 0.4 Å, O at 1.2 Å, Sr₂Sn₂ at 1.6 Å (the cut goes through a plane of O₂, and leaves it partly filled, with O), which ranks 0.22 J/m² behind: electron barrier −0.13 eV, hole barrier 3.70 eV, dipole +0.67 eV and work of separation 3.58 J/m², with a bare ionisation energy of 7.94 eV for SrSnO₃ and Ta–O nearest across (its joined cell's furthest atom, of O, moved 1.89 Å; less sure, for charge in r²SCAN's own bands, a negative barrier, a rearranged joined cell and the start of a reaction or of mixing)", "in the same DFT with Ta₄AlC₃ ending in Al, Ta at 2.2 Å, which ranks 0.53 J/m² behind: electron barrier 0.06 eV, hole barrier 3.52 eV, dipole +0.44 eV and work of separation 3.13 J/m², with a bare work function of 4.44 eV for Ta₄AlC₃ and Al–O nearest across (its joined cell's furthest atom, of O, moved 2.18 Å; less sure, for charge in r²SCAN's own bands, a rearranged joined cell and the start of a reaction or of mixing)"], "bonding": "shortest distance across 2.05 Å (Ta–O, the film's atom first); contacts within 1.17 times their covalent radii and 0.7 Å of both atoms' shortest: Ta–O 19.5 per nm² at 2.05–2.58 Å, Ta–Sn 3.2 per nm² at 2.82–2.94 Å", "structure": {"cell_A": [[0.0, 8.081, 0.0], [-11.438, 0.0, 0.0], [0.0, 0.0, 44.8]], "symbols": "O O O Sr Sn Sn Sr O O O O O O Sr Sn Sn Sr O O O O O O Sr Sn Sn Sr O O O O O O Sr Sn Sn Sr O O O O O O Sr Sn Sn Sr O O O O O O Sr Sn Sn Sr O O O O O O Sr Sn Sn Sr O O O O O O Sr Sn Sn Sr O O O O O O Sr Sn Sn Sr O O O O O O Sr Sn Sn Sr O O O O O O Sr Sn Sn Sr O O O O O O Sr Sn Sn Sr O O O O O O Sr Sn Sn Sr O O O O O O Sr Sn Sn Sr O O O Al Ta C Ta C Ta C Ta Al Ta C Ta C Ta C Ta Al Ta C Ta C Ta C Ta Al Ta C Ta C Ta C Ta Al Ta C Ta C Ta C Ta Al Ta C Ta C Ta C Ta Al Ta C Ta C Ta C Ta Al Ta C Ta C Ta C Ta Al Ta C Ta C Ta C Ta Al Ta C Ta C Ta C Ta Al Ta C Ta C Ta C Ta", "substrate_atoms": 140, "positions_from_the_learned_potential_A": [[-4.0, 8.01, 6.94], [-4.0, 4.11, 6.94], [-6.05, 2.02, 7.52], [-2.85, 6.06, 7.86], [-5.61, 3.99, 8.02], [-5.61, 0.05, 8.03], [-2.89, 2.02, 7.66], [-0.29, 6.06, 8.12], [-1.68, 0.22, 9.08], [-1.67, 3.82, 9.08], [-4.6, 0.26, 9.75], [-4.6, 3.78, 9.75], [-2.98, 6.06, 10.39], [-0.2, 2.02, 10.84], [-2.86, 4.04, 10.79], [-2.86, 8.08, 10.79], [-5.59, 6.06, 10.84], [-2.74, 2.02, 11.17], [-1.24, 7.8, 12.04], [-1.24, 4.32, 12.04], [-4.1, 7.8, 12.42], [-4.1, 4.32, 12.42], [-5.65, 2.02, 13.28], [-2.71, 6.06, 13.63], [-5.72, 4.04, 13.66], [-5.72, 0.0, 13.66], [-3.01, 2.02, 13.69], [-0.07, 6.06, 14.04], [-1.62, 0.28, 14.9], [-1.62, 3.76, 14.9], [-4.47, 0.28, 15.28], [-4.47, 3.76, 15.28], [-2.93, 6.06, 16.14], [-0.15, 2.02, 16.49], [-2.86, 4.04, 16.52], [-2.86, 0.0, 16.52], [-5.57, 6.06, 16.55], [-2.79, 2.02, 16.9], [-1.24, 7.8, 17.76], [-1.24, 4.32, 17.76], [-4.1, 7.8, 18.14], [-4.1, 4.32, 18.14], [-5.65, 2.02, 19.0], [-2.71, 6.06, 19.35], [-5.72, 4.04, 19.38], [-5.72, 0.0, 19.38], [-3.01, 2.02, 19.41], [-0.07, 6.06, 19.76], [-1.62, 0.28, 20.62], [-1.62, 3.76, 20.62], [-4.51, 0.25, 21.04], [-4.5, 3.8, 21.03], [-2.95, 6.06, 21.9], [-0.15, 2.02, 22.11], [-2.87, 4.05, 22.22], [-2.88, 8.08, 22.23], [-5.62, 6.04, 22.28], [-2.77, 2.03, 22.54], [-1.34, 7.71, 23.61], [-1.36, 4.41, 23.65], [-4.16, 7.82, 23.89], [-4.18, 4.3, 23.87], [-5.64, 2.05, 24.52], [-2.85, 6.05, 24.96], [-5.66, 3.95, 25.37], [-5.71, 0.13, 25.28], [-3.0, 2.06, 24.92], [-1.29, 6.35, 26.92], [-3.05, 0.53, 26.87], [-2.17, 3.46, 26.84], [-9.72, 8.01, 6.94], [-9.72, 4.11, 6.94], [-0.33, 2.02, 7.52], [-8.57, 6.06, 7.86], [-11.33, 3.99, 8.02], [-11.33, 0.05, 8.03], [-8.61, 2.02, 7.66], [-6.01, 6.06, 8.12], [-7.39, 0.22, 9.08], [-7.39, 3.82, 9.08], [-10.32, 0.26, 9.75], [-10.31, 3.78, 9.75], [-8.7, 6.06, 10.39], [-5.92, 2.02, 10.84], [-8.58, 4.04, 10.79], [-8.58, 8.08, 10.79], [-11.3, 6.06, 10.84], [-8.46, 2.02, 11.17], [-6.96, 7.8, 12.04], [-6.96, 4.32, 12.04], [-9.82, 7.8, 12.42], [-9.82, 4.32, 12.42], [-11.37, 2.02, 13.28], [-8.43, 6.06, 13.63], [0.0, 4.04, 13.66], [0.0, 0.0, 13.66], [-8.73, 2.02, 13.69], [-5.79, 6.06, 14.04], [-7.33, 0.28, 14.9], [-7.33, 3.76, 14.9], [-10.19, 0.28, 15.28], [-10.19, 3.76, 15.28], [-8.65, 6.06, 16.14], [-5.87, 2.02, 16.49], [-8.58, 4.04, 16.52], [-8.58, 0.0, 16.52], [-11.29, 6.06, 16.55], [-8.51, 2.02, 16.9], [-6.96, 7.8, 17.76], [-6.96, 4.32, 17.76], [-9.82, 7.8, 18.14], [-9.82, 4.32, 18.14], [-11.37, 2.02, 19.0], [-8.43, 6.06, 19.35], [0.0, 4.04, 19.38], [0.0, 0.0, 19.38], [-8.73, 2.02, 19.41], [-5.79, 6.06, 19.76], [-7.33, 0.28, 20.62], [-7.33, 3.76, 20.62], [-10.21, 0.24, 21.02], [-10.21, 3.8, 21.03], [-8.63, 6.06, 21.98], [-5.85, 2.04, 22.12], [-8.57, 4.02, 22.21], [-8.58, 0.01, 22.22], [-11.37, 6.06, 22.2], [-8.47, 2.01, 22.53], [-7.07, 7.78, 23.73], [-7.06, 4.29, 23.69], [-9.89, 7.88, 23.82], [-9.91, 4.17, 23.83], [-0.26, 2.03, 24.61], [-8.56, 6.0, 24.76], [-11.43, 3.95, 25.18], [-11.44, 0.1, 25.13], [-8.43, 2.1, 24.93], [-7.73, 6.61, 26.83], [-9.61, 0.84, 26.74], [-8.74, 3.74, 26.75], [-10.84, 5.73, 37.86], [-9.11, 5.27, 35.67], [-9.45, 7.01, 34.47], [-10.83, 5.8, 33.18], [-9.08, 5.34, 31.88], [-9.47, 7.07, 30.58], [-10.8, 5.93, 29.19], [-9.02, 5.4, 28.08], [-1.48, 7.94, 37.86], [-11.19, 7.47, 35.67], [-0.09, 1.13, 34.47], [-1.47, 8.0, 33.18], [-11.18, 7.54, 31.88], [-0.08, 1.22, 30.53], [-1.38, 8.07, 29.24], [-11.08, 7.68, 27.92], [-0.44, 2.79, 37.86], [-10.15, 2.33, 35.67], [-10.49, 4.07, 34.47], [-0.43, 2.86, 33.18], [-10.12, 2.41, 31.87], [-10.52, 4.17, 30.53], [-0.35, 2.96, 29.25], [-10.02, 2.51, 28.05], [-4.6, 7.2, 37.86], [-2.87, 6.74, 35.67], [-3.21, 0.39, 34.47], [-4.59, 7.26, 33.18], [-2.85, 6.8, 31.86], [-3.19, 0.47, 30.54], [-4.63, 7.35, 29.23], [-2.82, 6.94, 28.16], [-3.56, 2.06, 37.86], [-1.83, 1.6, 35.67], [-2.17, 3.33, 34.47], [-3.55, 2.12, 33.18], [-1.81, 1.66, 31.87], [-2.11, 3.42, 30.53], [-3.54, 2.21, 29.23], [-1.77, 1.77, 28.11], [-2.52, 5.0, 37.86], [-0.79, 4.54, 35.67], [-1.13, 6.27, 34.47], [-2.51, 5.06, 33.18], [-0.77, 4.61, 31.89], [-1.09, 6.34, 30.51], [-2.46, 5.1, 29.22], [-0.67, 4.65, 27.93], [-7.72, 6.47, 37.86], [-5.99, 6.0, 35.67], [-6.33, 7.74, 34.47], [-7.71, 6.53, 33.18], [-5.96, 6.08, 31.87], [-6.28, 7.85, 30.54], [-7.67, 6.62, 29.34], [-6.0, 6.15, 27.94], [-6.68, 1.32, 37.86], [-4.95, 0.86, 35.67], [-5.29, 2.6, 34.47], [-6.67, 1.39, 33.18], [-4.92, 0.94, 31.87], [-5.27, 2.67, 30.5], [-6.67, 1.49, 29.23], [-4.93, 0.97, 28.01], [-5.64, 4.26, 37.86], [-3.91, 3.8, 35.67], [-4.25, 5.54, 34.47], [-5.63, 4.33, 33.18], [-3.88, 3.87, 31.85], [-4.24, 5.62, 30.51], [-5.64, 4.43, 29.22], [-3.9, 3.94, 28.04], [-9.8, 0.59, 37.86], [-8.07, 0.13, 35.67], [-8.41, 1.86, 34.47], [-9.79, 0.65, 33.18], [-8.05, 0.19, 31.88], [-8.35, 1.94, 30.58], [-9.75, 0.75, 29.31], [-8.05, 0.23, 28.05], [-8.76, 3.53, 37.86], [-7.03, 3.07, 35.67], [-7.37, 4.8, 34.47], [-8.75, 3.59, 33.18], [-6.99, 3.13, 31.88], [-7.3, 4.87, 30.57], [-8.72, 3.69, 29.34], [-7.02, 3.21, 28.02]], "relaxed_positions_A": [[-4.0, 8.01, 6.94], [-4.0, 4.11, 6.94], [-6.05, 2.02, 7.52], [-2.85, 6.06, 7.86], [-5.61, 3.99, 8.02], [-5.61, 0.05, 8.03], [-2.89, 2.02, 7.66], [-0.29, 6.06, 8.12], [-1.68, 0.22, 9.08], [-1.67, 3.82, 9.08], [-4.6, 0.26, 9.75], [-4.6, 3.78, 9.75], [-2.98, 6.06, 10.39], [-0.2, 2.02, 10.84], [-2.86, 4.04, 10.79], [-2.86, 8.08, 10.79], [-5.59, 6.06, 10.84], [-2.74, 2.02, 11.17], [-1.24, 7.8, 12.04], [-1.24, 4.32, 12.04], [-4.1, 7.8, 12.42], [-4.1, 4.32, 12.42], [-5.65, 2.02, 13.28], [-2.71, 6.06, 13.63], [-5.72, 4.04, 13.66], [-5.72, 0.0, 13.66], [-3.01, 2.02, 13.69], [-0.07, 6.06, 14.04], [-1.62, 0.28, 14.9], [-1.62, 3.76, 14.9], [-4.47, 0.28, 15.28], [-4.47, 3.76, 15.28], [-2.93, 6.06, 16.14], [-0.15, 2.02, 16.49], [-2.86, 4.04, 16.52], [-2.86, 0.0, 16.52], [-5.57, 6.06, 16.55], [-2.79, 2.02, 16.9], [-1.24, 7.8, 17.76], [-1.24, 4.32, 17.76], [-4.1, 7.8, 18.14], [-4.1, 4.32, 18.14], [-5.65, 2.02, 19.0], [-2.71, 6.06, 19.35], [-5.72, 4.04, 19.38], [-5.72, 0.0, 19.38], [-3.01, 2.02, 19.41], [-0.07, 6.06, 19.76], [-1.62, 0.28, 20.62], [-1.62, 3.76, 20.62], [-4.49, 0.29, 21.01], [-4.48, 3.78, 20.97], [-2.92, 6.07, 21.85], [-0.15, 2.02, 22.18], [-2.87, 4.06, 22.22], [-2.87, 8.07, 22.24], [-5.59, 5.96, 22.31], [-2.77, 2.01, 22.53], [-1.32, 7.74, 23.62], [-1.32, 4.39, 23.6], [-4.12, 7.76, 23.88], [-4.15, 4.26, 23.8], [-5.6, 1.96, 24.73], [-2.78, 5.97, 24.94], [-5.62, 3.84, 25.81], [-5.68, -0.03, 25.22], [-2.97, 2.17, 24.91], [-1.54, 6.61, 27.03], [-3.38, 0.82, 26.93], [-2.35, 3.76, 26.94], [-9.72, 8.01, 6.94], [-9.72, 4.11, 6.94], [-0.33, 2.02, 7.52], [-8.57, 6.06, 7.86], [-11.33, 3.99, 8.02], [-11.33, 0.05, 8.03], [-8.61, 2.02, 7.66], [-6.01, 6.06, 8.12], [-7.39, 0.22, 9.08], [-7.39, 3.82, 9.08], [-10.32, 0.26, 9.75], [-10.31, 3.78, 9.75], [-8.7, 6.06, 10.39], [-5.92, 2.02, 10.84], [-8.58, 4.04, 10.79], [-8.58, 8.08, 10.79], [-11.3, 6.06, 10.84], [-8.46, 2.02, 11.17], [-6.96, 7.8, 12.04], [-6.96, 4.32, 12.04], [-9.82, 7.8, 12.42], [-9.82, 4.32, 12.42], [-11.37, 2.02, 13.28], [-8.43, 6.06, 13.63], [0.0, 4.04, 13.66], [0.0, 0.0, 13.66], [-8.73, 2.02, 13.69], [-5.79, 6.06, 14.04], [-7.33, 0.28, 14.9], [-7.33, 3.76, 14.9], [-10.19, 0.28, 15.28], [-10.19, 3.76, 15.28], [-8.65, 6.06, 16.14], [-5.87, 2.02, 16.49], [-8.58, 4.04, 16.52], [-8.58, 0.0, 16.52], [-11.29, 6.06, 16.55], [-8.51, 2.02, 16.9], [-6.96, 7.8, 17.76], [-6.96, 4.32, 17.76], [-9.82, 7.8, 18.14], [-9.82, 4.32, 18.14], [-11.37, 2.02, 19.0], [-8.43, 6.06, 19.35], [0.0, 4.04, 19.38], [0.0, 0.0, 19.38], [-8.73, 2.02, 19.41], [-5.79, 6.06, 19.76], [-7.33, 0.28, 20.62], [-7.33, 3.76, 20.62], [-10.21, 0.27, 21.0], [-10.21, 3.77, 20.99], [-8.7, 6.07, 21.9], [-5.82, 2.1, 22.27], [-8.6, 4.03, 22.19], [-8.58, 0.0, 22.23], [-11.35, 6.09, 22.25], [-8.54, 2.0, 22.54], [-7.03, 7.77, 23.61], [-7.09, 4.24, 23.51], [-9.87, 7.81, 23.85], [-9.9, 4.24, 23.85], [-0.23, 2.09, 24.64], [-8.39, 5.94, 24.78], [-11.42, 4.03, 25.21], [-11.37, 0.15, 25.2], [-8.36, 2.27, 24.94], [-8.04, 6.92, 26.91], [-9.69, 1.23, 26.75], [-8.99, 4.03, 26.81], [-11.08, 6.06, 37.96], [-9.35, 5.6, 35.77], [-9.68, 7.34, 34.57], [-11.06, 6.13, 33.28], [-9.33, 5.65, 31.96], [-9.69, 7.38, 30.65], [-11.05, 6.19, 29.33], [-9.29, 5.69, 28.14], [-1.72, 8.27, 37.96], [-11.43, 7.81, 35.77], [-0.32, 1.46, 34.57], [-1.71, 8.33, 33.28], [-11.41, 7.86, 31.96], [-0.33, 1.5, 30.62], [-1.66, 8.36, 29.32], [-11.37, 7.92, 28.11], [-0.68, 3.12, 37.96], [-10.39, 2.66, 35.77], [-10.72, 4.4, 34.57], [-0.67, 3.19, 33.28], [-10.37, 2.72, 31.96], [-10.76, 4.44, 30.62], [-0.61, 3.24, 29.34], [-10.24, 2.78, 28.09], [-4.84, 7.53, 37.96], [-3.11, 7.07, 35.77], [-3.44, 0.73, 34.57], [-4.83, 7.6, 33.28], [-3.09, 7.13, 31.95], [-3.45, 0.77, 30.62], [-4.87, 7.64, 29.32], [-3.11, 7.23, 28.2], [-3.8, 2.39, 37.96], [-2.07, 1.93, 35.77], [-2.4, 3.66, 34.57], [-3.79, 2.45, 33.28], [-2.05, 1.98, 31.96], [-2.4, 3.72, 30.61], [-3.79, 2.52, 29.32], [-2.02, 2.08, 28.22], [-2.76, 5.33, 37.96], [-1.03, 4.87, 35.77], [-1.36, 6.6, 34.57], [-2.75, 5.39, 33.28], [-1.01, 4.92, 31.96], [-1.36, 6.63, 30.58], [-2.69, 5.44, 29.31], [-0.84, 4.89, 27.96], [-7.96, 6.8, 37.96], [-6.23, 6.34, 35.77], [-6.56, 8.07, 34.57], [-7.94, 6.86, 33.28], [-6.22, 6.4, 31.97], [-6.52, 8.15, 30.61], [-7.93, 6.92, 29.43], [-6.27, 6.46, 28.08], [-6.92, 1.66, 37.96], [-5.19, 1.19, 35.77], [-5.52, 2.93, 34.57], [-6.9, 1.72, 33.28], [-5.17, 1.26, 31.96], [-5.51, 3.0, 30.6], [-6.92, 1.79, 29.33], [-5.15, 1.31, 28.17], [-5.88, 4.59, 37.96], [-4.15, 4.13, 35.77], [-4.48, 5.87, 34.57], [-5.87, 4.66, 33.28], [-4.13, 4.19, 31.95], [-4.52, 5.94, 30.62], [-5.88, 4.74, 29.3], [-4.11, 4.26, 28.15], [-10.04, 0.92, 37.96], [-8.31, 0.46, 35.77], [-8.64, 2.2, 34.57], [-10.02, 0.98, 33.28], [-8.29, 0.51, 31.97], [-8.63, 2.22, 30.64], [-10.01, 1.04, 29.37], [-8.31, 0.53, 28.13], [-9.0, 3.86, 37.96], [-7.27, 3.4, 35.77], [-7.6, 5.13, 34.57], [-8.98, 3.92, 33.28], [-7.24, 3.45, 31.97], [-7.57, 5.17, 30.63], [-8.98, 3.99, 29.42], [-7.28, 3.52, 28.13]], "largest_force_eV_per_A": 0.047}, "notes_on_the_results": {"warnings": ["The Fermi level has reached r²SCAN's own conduction band, whose carriers hold it back, so the barriers are less sure. The edges are read just behind the relaxed atoms.", "The joined cell has rearranged, moving an atom of O in SrSnO₃ by 2.8 Å, and another search could end elsewhere.", "The crystals have begun to react or mix, and the values include that. These atoms have lost at least half of their shortest bonds to their own crystal, and are bonded to the other: 1 Sn of SrSnO₃ (from O to Ta) and 5 O of SrSnO₃ (from Sn to Ta)."]}, "run_times": ["structure search with the learned potential PET-MAD and D3 (228 atoms): 692 s on 16 vCPUs (Intel Xeon).", "r²SCAN+rVV10 potentials and edges of a bulk crystal in our DFT code (20 atoms): 15 s on 16 vCPUs (AMD EPYC).", "HSE06 band edges of a bulk crystal in our DFT code (20 atoms): 12 s on 60 vCPUs (AMD EPYC).", "r²SCAN+rVV10 relaxation of a slab in our DFT code, 9 runs (88 to 228 atoms): 108 to 3,997 s each on 16 vCPUs (Intel Xeon).", "r²SCAN+rVV10 single point of a slab in our DFT code, 3 runs (228 atoms): 319 to 479 s each on 60 vCPUs (Intel Xeon).", "r²SCAN+rVV10 single point of a slab in our DFT code, 4 runs (88 to 140 atoms): 88 to 311 s each on 16 vCPUs (Intel Xeon)."]}